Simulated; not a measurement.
{"property": "nucleation of a metal on a surface: a small cluster, flat against heaped", "metal": "Mg", "atoms": 3, "substrate": "Cu(111)", "series": ["Mg clusters on Cu(111), by the number of atoms", "Clusters of 3 atoms on Cu(111), by the metal", "Clusters of 3 Mg atoms, by the substrate"], "slab": "The slab was cut from the bulk crystal, and its lowest 32 atoms are held. Its cell has 64 atoms.", "method": "Plane-wave PAW DFT, with a dipole correction, a 3×3 k-mesh and 0.15 eV of Gaussian smearing, from which the energies are extrapolated to none. r²SCAN+rVV10 (cutoff 450 eV) chose the structures. RPBE (420 eV) and PBEsol (420 eV) relaxed those again wherever they give a value, with no wider search. Each of these has its own lattice constant. In the DFT code each final energy had a search for lower electronic states with collinear spins, which doesn't try every magnetic order. There is no spin–orbit, zero-point or thermal term, and no vibrations were calculated. The free atom is in each method's lowest state, which needn't be the real atom's.", "search": "The learned potentials PET-MAD-S v1.6.0 and PET-OMat-S v1.0.0 (with D3) relaxed 200 random, grown and altered starts, and any that split or came within 4.3 Å of its periodic image was dropped. r²SCAN+rVV10 at 450 eV on a 2×2 k-mesh shifted off Γ began to relax 10 of their low structures, and went on with 6, of which 4 had the full settings. A potential also chose some of the relaxations' steps, but every structure here ends on DFT's own forces (at most 0.06 eV/Å, or 0.08 in the other relaxed methods).", "definitions": "A cluster is heaped if an atom sits on top of others, or stands over 1.2 Å above one and clearly further from the slab, so an upright one counts. Any other is called flat, and can be tilted, puckered or even three-dimensional. Either may be a saddle. One under which a bond of the slab has parted counts apart, as reacted. Reactions, alloying and defects weren't searched for. But for their difference, the energies are of the lower of flat and heaped, and a positive binding is a gain.", "known_errors": "This method missed our own marks against measurements. In r²SCAN+rVV10, dimers' binding on metals had a median error of 47% (0.09 eV; always guessing the measured median gives 34%), too strong in 6 of 14, with the right sign in 10 of 11 changes over 0.1 eV. Lone atoms' binding, nearly all on metals, had a median error of 26% (0.53 eV; always guessing the measured median gives 15%), too strong in 21 of 26, with the right sign in 48 of 62 changes over 0.1 eV. Whether the flat cluster of six is the lower gave the observed wetting in 50 of 59 pairs, and wrongly said 'wets' in 9 and 'does not wet' in 0, while guessing that metals alone are wetted gets 50. No nitride, silica or passivated face was among these. A search of twice the effort from another seed, on 25 random pairs of this sort, ended over 0.1 eV lower for 8 of 129 structures and as much higher for 1 (by at most 1.2 eV, or 11% of that one's binding against free atoms). It found 6 forms that the first hadn't, and missed 3. With a denser mesh (and a metal one layer thicker) or a wider sheet, the binding per atom of 12 clusters of four against free atoms moved by at most 0.09 eV (2%). Heaped less flat moved by at most 0.11 eV (10% of its mean size), but for one case whose new search missed the lowest heap, by 2.0 eV.", "doubts": ["Some of these results are doubtful; see the notes after them."], "note": "Its heaped form is an upright chain, and not a compact mound.", "energies_eV": {"heaped less flat, for the whole cluster (positive if flat is lower)": {"r²SCAN+rVV10": 3.08, "RPBE": 2.05, "PBEsol": 2.91}, "binding per atom, against lone adatoms": {"r²SCAN+rVV10": -0.05, "RPBE": 0.0, "PBEsol": -0.05}, "binding of the last atom, against a lone adatom": {"r²SCAN+rVV10": 0.02, "RPBE": 0.09, "PBEsol": 0.02}, "energy per atom over the bulk metal": {"r²SCAN+rVV10": -0.19, "RPBE": -0.01, "PBEsol": -0.19}, "binding per atom, against free atoms": {"r²SCAN+rVV10": 2.01, "RPBE": 1.34, "PBEsol": 1.9}}, "agreement_on_the_sign": {"heaped less flat, for the whole cluster (positive if flat is lower)": "all 3 methods agree", "binding per atom, against lone adatoms": "too close to tell, as a value is within 0.04 eV of zero"}, "structures_in_r²SCAN+rVV10": {"surface_cell_ang": [[10.07, 0.0], [5.04, 8.72]], "flat": {"shape": "planar", "raised_atoms": 0, "distances_between_neighbours_ang": [3.08, 3.09, 3.1], "each_atom's_nearest_in_the_slab_ang": ["Cu 2.49, Cu 2.69, Cu 2.70", "Cu 2.50, Cu 2.68, Cu 2.70", "Cu 2.50, Cu 2.68, Cu 2.71"], "heights_over_the_clean_slab's_highest_atom_but_H_ang": [2.14, 2.14, 2.14], "largest_move_of_a_slab_atom_but_H_ang": 0.08, "bader_charge_e": 2.76, "atoms'_Hirshfeld_moments_muB": [0.0, 0.0, 0.0], "moment_of_the_cell_muB": 0.0, "work_function_eV": 3.56, "binding_within_the_cluster_lifted_off_and_frozen_eV": 0.6, "binding_of_that_frozen_cluster_to_the_slab_eV": 5.42, "distance_to_its_periodic_image_ang": 7.0, "atoms_from_its_middle_ang": ["Mg -0.02 1.78 0.00", "Mg -1.53 -0.92 0.00", "Mg 1.56 -0.86 0.00"], "nearest_slab_atoms_ang": ["Cu -0.01 2.94 -2.21", "Cu 2.54 -1.48 -2.21", "Cu -2.56 -1.48 -2.21", "Cu -0.01 -1.49 -2.12", "Cu 1.27 0.74 -2.12", "Cu -1.30 0.73 -2.12"]}, "heaped": {"shape": "a line", "raised_atoms": 2, "distances_between_neighbours_ang": [2.99, 3.24], "each_atom's_nearest_in_the_slab_ang": ["Cu 2.58, Cu 2.58, Cu 2.58", "Cu 5.28", "Cu 8.42"], "heights_over_the_clean_slab's_highest_atom_but_H_ang": [2.08, 5.07, 8.3], "largest_move_of_a_slab_atom_but_H_ang": 0.04, "bader_charge_e": 1.14, "atoms'_Hirshfeld_moments_muB": [0.0, 0.0, 0.1], "moment_of_the_cell_muB": 0.2, "work_function_eV": 2.9, "binding_within_the_cluster_lifted_off_and_frozen_eV": 0.22, "binding_of_that_frozen_cluster_to_the_slab_eV": 2.72, "distance_to_its_periodic_image_ang": 10.1, "atoms_from_its_middle_ang": ["Mg 0.07 -0.15 -3.07", "Mg 0.01 -0.02 -0.08", "Mg -0.08 0.17 3.15"], "nearest_slab_atoms_ang": ["Cu 1.34 -0.88 -5.19", "Cu -1.20 -0.88 -5.19", "Cu 0.07 1.32 -5.19"]}}, "lone_adatom": {"binding_against_the_free_atom_eV": {"r²SCAN+rVV10": 2.06, "RPBE": 1.35, "PBEsol": 1.95}, "in_r²SCAN+rVV10": {"each_atom's_nearest_in_the_slab_ang": ["Cu 2.55, Cu 2.55, Cu 2.55"], "heights_over_the_clean_slab's_highest_atom_but_H_ang": [2.05], "largest_move_of_a_slab_atom_but_H_ang": 0.04, "bader_charge_e": 1.09, "atoms'_Hirshfeld_moments_muB": [0.0], "moment_of_the_cell_muB": 0.0, "work_function_eV": 3.89}}, "free_atom's_unpaired_electrons": {"r²SCAN+rVV10": 0.0, "RPBE": 0.0, "PBEsol": 0.0}, "bulk_metal_cohesive_energy_eV": {"r²SCAN+rVV10": 1.82, "RPBE": 1.33, "PBEsol": 1.72}, "clean_slab_in_r²SCAN+rVV10": {"work_function_eV": 4.93}, "other_runs": "Those of the lone adatom, the clean slab and the other references are in this pair's record of two atoms, and each smaller cluster's in its own.", "notes_on_the_results": {"doubts": ["The program questioned the state or energy of the heaped cluster in r²SCAN+rVV10 (density_in_vacuum), the heaped cluster in RPBE (density_in_vacuum) and the heaped cluster in PBEsol (density_in_vacuum)."]}, "run_times": ["search for a cluster's structures on the learned potential PET-MAD-S v1.6.0 (67 atoms): 338 s on 8 vCPUs (Intel Xeon).", "search for a cluster's structures on the learned potential PET-OMat-S v1.0.0 (67 atoms): 215 s on 8 vCPUs (AMD EPYC).", "r²SCAN+rVV10 points of a first look at a cluster (first steps chosen on PET-MAD-S v1.6.0, corrected to them), in the DFT code, 6 runs (67 atoms): 62 to 119 s each on 8 vCPUs (AMD EPYC, AMD EPYC 9755, Intel Xeon).", "r²SCAN+rVV10 points of a first look at a cluster (first steps chosen on PET-OMat-S v1.0.0, corrected to them), in the DFT code, 4 runs (67 atoms): 61 to 137 s each on 8 vCPUs (AMD EPYC, AMD EPYC 9755, Intel Xeon).", "r²SCAN+rVV10 points that relax a cluster (first steps chosen on PET-MAD-S v1.6.0, corrected to them), in the DFT code, 2 runs (67 atoms): 87 to 92 s each on 8 vCPUs (AMD EPYC, Intel Xeon).", "r²SCAN+rVV10 points that relax a cluster, with the search for lower states (first steps chosen on PET-MAD-S v1.6.0, corrected to them), in the DFT code, 4 runs (67 atoms): 749 to 3,361 s each on 16 vCPUs (Intel Xeon, Intel Xeon 6975P-C, Intel Xeon Platinum 8488C).", "RPBE points that relax a cluster, with the search for lower states (first steps chosen on PET-MAD-S v1.6.0, corrected to them), in the DFT code, 2 runs (67 atoms): 308 to 473 s each on 16 vCPUs (Intel Xeon).", "PBEsol points that relax a cluster, with the search for lower states (first steps chosen on PET-MAD-S v1.6.0, corrected to them), in the DFT code, 2 runs (67 atoms): 210 to 310 s each on 16 vCPUs (AMD EPYC, Intel Xeon 6975P-C).", "r²SCAN+rVV10 single points of a cluster lifted off its slab, with the search for lower states, in the DFT code, 2 runs (3 atoms): 94 to 108 s each on 8 vCPUs (Intel Xeon)."]}